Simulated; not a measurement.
{"title": "Electromigration barriers: the Si antisite with a vacancy in Rh2Si", "crystal": {"formula": "Rh2Si", "structure": "space group Pnma", "space group": "Pnma (62)", "r²SCAN conventional cell's edges in Å, and its angles": [5.46, 3.923, 7.362, 90.0, 90.0, 90.0]}, "method": "Plane-wave PAW DFT in our DFT code, in a periodic cell of 96 sites, at the perfect crystal's lattice at 0 K, with no spin–orbit coupling or zero-point energy. The learned potential PET-MAD proposed the starting structures, and gives none of the values. Structures and vibrations are r²SCAN's, without spin, with 0.25 eV of Gaussian smearing and k-points about 0.23 Å⁻¹ apart. Energies are single points on an interpolated mesh that is three times as fine, extrapolated from 0.15 eV of smearing to none, each with a search for lower electronic and magnetic states at 0.40 Å⁻¹. PBEsol and RPBE take those structures, scaled to their own volumes of the crystal. The smooth cutoff's middle is 450 eV in r²SCAN and 360 eV in the others. Each energy is corrected to zero pressure, by r²SCAN's stress and bulk modulus. The vibrations of form 2, form 3, form 4, the saddle of hop 5, the saddle of hop 8, the saddle of hop 9 and the saddle of hop 10 were run separately, in 108 minutes on an H100, and aren't among its listed runs.", "lab_check": "This method missed its lab check. The main method differed from the measured values of 12 energies of vacancies' formation and migration by 12% on average; 5 elements' activation energies of self-diffusion by 3% on average; 5 elements' diffusion coefficients at high temperatures by a factor of 6.9 on average (all too low); 7 tracers' activation energies in compounds by 27% on average (5 too high); and 4 tracers' diffusion coefficients in compounds by a factor of 110 on average (all too low). Those are in Al, Co, Cu, Mo, MoSi2, Ni2Si, Ni3Al, NiAl, TiAl and W, and we found no firm value for Ru, Rh or Ir. Only the compounds' tracers were outside our limits. Compounds were taken as exactly stoichiometric, though a slight excess of one element can move their energies by more than these misses.", "our_tests": "In r²SCAN, in five or six crystals of high symmetry, cells of over twice the size moved 24 single defects' formation energies by 2% on average (0.13 eV at most), and 10 vacancies' barriers by 2% (0.08 eV). One of those cells' 9 searches for an interstitial missed its lowest form, by 0.2 eV. Denser k-points moved such energies by under 1% on average, and prefactors by up to threefold. A second search, on another potential, repeated 20 of 20 defects' barriers, and VASP's single points differed on 13 by under 1% on average (0.04 eV at most). A search can still miss a lower form or route. ", "about": "As this defect travels it carries 2 Rh atoms the other way and 1 Si atom with it. A migration barrier is the highest saddle of the lowest route found on which the defect advances without end, over the lowest form that has the same atoms, which needn't lie on that route. How much it carries depends on its number too, so the activation energy adds its formation energy, with atoms taken from or given to the bulk. That is an effective energy at 300 °C, with the chemical potentials that the bulk's single defects set at the exact composition. Rates are from classical harmonic transition-state theory, with the forms in equilibrium with each other, and are poor for barriers under about 0.15 eV. All methods use r²SCAN's vibrations of all the free atoms, in which any mode under 1.0 THz counts as that, but for a saddle's unstable one. Diffusion is that of a walk on the listed hops. A hop with no prefactor of its own takes that of r²SCAN's limiting one, and a form with no vibrations of its own takes the entropy of r²SCAN's lowest. The walk's count of parallel paths can be threefold off. The temperatures stand for a working chip, an accelerated test and the hottest step in making its wiring, at zero pressure. The current's force isn't calculated here. Lengths are in Å, volumes in Å³, charges in e and moments in μB. Bader charges are rough, and are left out where the program found their basins unstable.", "search": {"about": "The potential tried hops of near atoms of either element into an empty site, and of two in a chain where one alone fell back. The defect had to stay within about 5 Å across, with at most three further misplaced atoms or empty sites. It sought no saddle over 7 eV. r²SCAN screened the likely hops by single points, and refined the lowest routes by climbing-image elastic bands.", "on the potential": {"forms": 245, "elastic bands": 367}, "in r²SCAN": {"single points": 53, "relaxations": 13, "elastic bands": 13}}, "effective formation energy of its lowest form, eV": {"r²SCAN": 3.82, "PBEsol": 3.93, "RPBE": 3.59, "spread": "0.34 eV, or 9% of their mean size"}, "binding energy of form 1 against its parts far apart (Rh vacancy and Si on Rh's site), in eV, positive if bound": {"r²SCAN": 0.31, "PBEsol": 0.22, "RPBE": 0.27}, "supercell": [[-10.9202, 0.0, 0.0], [-5.4601, -7.8453, -7.3621], [5.4601, -7.8453, 7.3621]], "perfect crystal, in r²SCAN": {"Si": {"mean Bader charge": 1.01, "mean Bader volume": 9.3}, "Rh": {"mean Bader charge": -0.51, "mean Bader volume": 15.1}}, "forms, with energies over each method's lowest": [{"form": 1, "energy, eV": {"r²SCAN": 0.0, "PBEsol": 0.0, "RPBE": 0.0}, "in r²SCAN": {"parts": [{"part": "Rh vacancy", "site's multiplicity and symmetry": "4, .m.", "neighbours": {"Si": "1 at 2.47, 1 at 2.48, 1 at 2.55, 1 at 2.81, 1 at 2.83, 1 at 2.93", "Rh": "1 at 2.65, 1 at 2.73, 2 at 2.77, 2 at 2.83, 1 at 2.86"}, "neighbours in the perfect cell": {"Si": "3 at 2.48, 2 at 2.80", "Rh": "2 at 2.77, 3 at 2.80, 3 at 2.84"}, "neighbours' mean Bader charges": {"Si": 1.01, "Rh": -0.63}}, {"part": "Si on Rh's site", "site's multiplicity and symmetry": "4, .m.", "neighbours": {"Rh": "2 at 2.48, 2 at 2.51, 1 at 2.62, 1 at 2.77, 1 at 2.83", "Si": "2 at 2.57, 1 at 2.60, 1 at 2.63"}, "Bader charge": 0.69, "Bader volume": 11.2}], "the parts' distances from each other, from an antisite's lattice site": [2.77], "structure": {"elements, in order": "Si33Rh62", "positions": [[-0.8749, -10.7896, 2.8971], [-4.2683, -8.7061, 4.5634], [-3.9979, -10.816, 0.7134], [-6.9329, -0.9885, -0.7905], [-1.3128, -6.8977, 2.9191], [-4.2528, -4.9135, 4.437], [-3.873, -6.9295, 0.7499], [-7.0173, -12.7525, -0.7661], [-6.6965, -10.7858, -4.4471], [-9.6951, -8.8126, -2.8942], [-3.886, -2.9315, 0.7575], [-6.9505, -8.7901, -0.7675], [-6.7162, -6.8379, -4.4703], [-9.6838, -5.0131, -2.7549], [-3.948, -14.6715, 0.7828], [-6.9073, -4.9096, -0.7956], [-6.805, -10.7187, 2.7943], [1.2716, -8.7889, 4.4843], [-9.3375, -10.7757, 0.7498], [-1.5519, -0.972, -0.7878], [-6.6742, -6.8447, 2.8699], [1.2094, -4.9078, 4.4731], [-9.4784, -6.8284, 0.7925], [-1.4384, -12.7447, -0.8021], [-12.1341, -10.7865, -4.4651], [-4.2455, -8.8312, -2.8999], [-9.4872, -2.9596, 0.8214], [-1.5179, -8.8624, -0.7637], [-12.123, -6.8646, -4.4623], [-4.1912, -4.9244, -2.8974], [-9.3979, -14.7584, 0.7658], [-1.5902, -4.9112, -0.7656], [-3.4202, -10.8028, 3.2837], [-5.6036, -2.9322, -2.1781], [-2.6612, -9.0436, 1.4911], [-8.3242, -2.9788, -1.3668], [-1.9463, -8.9604, 4.1553], [-0.7927, -10.8109, 0.5139], [-10.1181, -1.0331, -0.4965], [-5.3176, -4.8981, 2.2388], [-0.1622, -6.9105, 5.0857], [-2.6148, -4.9297, 1.4847], [-2.8724, -6.9399, 5.9109], [-3.6756, -6.94, 3.124], [-1.8978, -4.9202, 4.2225], [-0.96, -6.9103, 0.5283], [-9.9731, -12.7676, -0.5205], [-10.7718, -8.8026, -5.1127], [-5.6011, -10.7786, -2.2614], [-8.0541, -8.7919, -5.8975], [-8.3231, -10.7459, -1.4682], [-9.0578, -10.7724, -4.2053], [-7.3333, -8.789, -3.1522], [-0.9449, -2.9448, 0.5318], [-10.0527, -8.8015, -0.5059], [-5.1037, -12.3781, 2.3592], [-5.6051, -6.8238, -2.2649], [-2.5626, -12.7302, 1.4038], [-8.3265, -6.8104, -1.4044], [-9.0818, -6.7993, -4.2046], [-7.3652, -4.7656, -3.2355], [-0.8483, -14.7117, 0.5052], [-10.159, -4.8955, -0.4803], [0.1374, -8.7385, 2.2608], [-10.8406, -2.9002, -2.5657], [-8.0338, -8.8052, 1.4514], [-2.8369, -2.9216, -1.483], [1.7886, -10.772, 3.1888], [-7.2904, -8.8038, 4.1228], [-6.3539, -10.7746, 0.4731], [-4.5595, -0.9587, -0.5047], [0.1082, -4.918, 2.2633], [-5.6275, -6.8308, 5.1165], [-8.0421, -4.8983, 1.4049], [2.5916, -6.8446, 5.9126], [1.8861, -6.8337, 3.1575], [-7.3299, -4.8895, 4.1862], [-6.2532, -6.8578, 0.5362], [-4.6388, -12.7583, -0.5247], [-5.3285, -8.8343, -5.1081], [-11.0463, -10.7988, -2.2356], [-13.4979, -8.8534, -5.9391], [-2.8523, -10.8064, -1.4301], [-3.5937, -10.7992, -4.1956], [-12.7852, -8.8518, -3.1625], [-6.2613, -2.9424, 0.538], [-4.5764, -8.8247, -0.5278], [0.1759, -12.824, 2.2351], [-11.0833, -6.903, -2.2325], [-8.0201, -12.7316, 1.4784], [-2.869, -6.8728, -1.4873], [-3.5618, -6.8967, -4.2141], [-12.7503, -4.9018, -3.2002], [-6.3166, -14.6956, 0.5455], [-4.5341, -4.9091, -0.5154]]}}}, {"form": 2, "energy, eV": {"r²SCAN": 0.08, "PBEsol": 0.1, "RPBE": 0.07}, "in r²SCAN": {"parts": [{"part": "Rh vacancy", "site's multiplicity and symmetry": "4, .m."}, {"part": "Si on Rh's site", "site's multiplicity and symmetry": "4, .m."}], "the parts' distances from each other, from an antisite's lattice site": [2.8], "other atoms far off any site, with that distance": [["Rh", 0.65]], "its vibrations' entropy over form 1's, with thermal expansion, in k": 0.9, "its share of these defects at 300 °C": 0.22}}, {"form": 3, "energy, eV": {"r²SCAN": 0.11, "PBEsol": 0.0, "RPBE": 0.05}, "in r²SCAN": {"parts": [{"part": "Rh vacancy", "site's multiplicity and symmetry": "4, .m."}, {"part": "Si on Rh's site", "site's multiplicity and symmetry": "4, .m."}], "the parts' distances from each other, from an antisite's lattice site": [2.84], "its vibrations' entropy over form 1's, with thermal expansion, in k": 1.4, "its share of these defects at 300 °C": 0.09}}, {"form": 4, "energy, eV": {"r²SCAN": 0.13, "PBEsol": 0.09, "RPBE": 0.11}, "in r²SCAN": {"parts": [{"part": "Rh vacancy", "site's multiplicity and symmetry": "4, .m."}, {"part": "Si on Rh's site", "site's multiplicity and symmetry": "4, .m."}], "the parts' distances from each other, from an antisite's lattice site": [3.81], "its vibrations' entropy over form 1's, with thermal expansion, in k": 2.9, "its share of these defects at 300 °C": 0.25}}, {"form": 5, "energy, eV": {"r²SCAN": 0.14, "PBEsol": 0.15, "RPBE": 0.12}, "in r²SCAN": {"parts": [{"part": "Rh vacancy", "site's multiplicity and symmetry": "4, .m."}, {"part": "Si on Rh's site", "site's multiplicity and symmetry": "4, .m."}], "the parts' distances from each other, from an antisite's lattice site": [3.97]}}, {"form": 6, "energy, eV": {"r²SCAN": 0.27, "PBEsol": 0.11, "RPBE": 0.19}, "in r²SCAN": {"parts": [{"part": "Rh vacancy", "site's multiplicity and symmetry": "4, .m."}, {"part": "Si on Rh's site", "site's multiplicity and symmetry": "4, .m."}], "the parts' distances from each other, from an antisite's lattice site": [2.85], "other atoms far off any site, with that distance": [["Si", 0.66]]}}, {"form": 7, "energy, eV": {"r²SCAN": 0.28, "PBEsol": 0.28, "RPBE": 0.25}, "in r²SCAN": {"parts": [{"part": "Rh vacancy", "site's multiplicity and symmetry": "4, .m."}, {"part": "Si on Rh's site", "site's multiplicity and symmetry": "4, .m."}], "the parts' distances from each other, from an antisite's lattice site": [2.85]}}, {"form": 8, "energy, eV": {"r²SCAN": 0.31, "PBEsol": 0.17, "RPBE": 0.24}, "in r²SCAN": {"parts": [{"part": "Rh vacancy", "site's multiplicity and symmetry": "4, .m."}, {"part": "Si on Rh's site", "site's multiplicity and symmetry": "4, .m."}], "the parts' distances from each other, from an antisite's lattice site": [2.8], "other atoms far off any site, with that distance": [["Rh", 0.66]]}}, {"form": 9, "energy, eV": {"r²SCAN": 0.32, "PBEsol": 0.25, "RPBE": 0.26}, "in r²SCAN": {"parts": [{"part": "Rh vacancy", "site's multiplicity and symmetry": "4, .m."}, {"part": "Si on Rh's site", "site's multiplicity and symmetry": "4, .m."}], "the parts' distances from each other, from an antisite's lattice site": [2.81], "other atoms far off any site, with that distance": [["Rh", 0.66]]}}, {"form": 10, "energy, eV": {"r²SCAN": 0.33, "PBEsol": 0.15, "RPBE": 0.28}, "in r²SCAN": {"parts": [{"part": "Rh vacancy", "site's multiplicity and symmetry": "4, .m."}, {"part": "Si on Rh's site", "site's multiplicity and symmetry": "4, .m."}], "the parts' distances from each other, from an antisite's lattice site": [2.8], "other atoms far off any site, with that distance": [["Rh", 0.79]]}}, {"form": 11, "energy, eV": {"r²SCAN": 0.36, "PBEsol": 0.18, "RPBE": 0.28}, "in r²SCAN": {"parts": [{"part": "Rh vacancy", "site's multiplicity and symmetry": "4, .m."}, {"part": "Si on Rh's site", "site's multiplicity and symmetry": "4, .m."}], "the parts' distances from each other, from an antisite's lattice site": [2.84]}}, {"form": 12, "energy, eV": {"r²SCAN": 0.52, "PBEsol": 0.35, "RPBE": 0.43}, "in r²SCAN": {"parts": [{"part": "Rh vacancy", "site's multiplicity and symmetry": "4, .m."}, {"part": "Si on Rh's site", "site's multiplicity and symmetry": "4, .m."}], "the parts' distances from each other, from an antisite's lattice site": [3.5]}}, {"form": 13, "energy, eV": {"r²SCAN": 0.55, "PBEsol": 0.31, "RPBE": 0.45}, "in r²SCAN": {"parts": [{"part": "Rh vacancy", "site's multiplicity and symmetry": "4, .m."}, {"part": "Si on Rh's site", "site's multiplicity and symmetry": "4, .m."}], "the parts' distances from each other, from an antisite's lattice site": [2.77]}}], "hops, with energies likewise": [{"hop": 1, "from form": 3, "to form": 8, "moves": ["Rh goes 1.98 Å, from Rh's site to Rh's site"], "saddle, eV": {"r²SCAN": 0.5, "PBEsol": 0.43, "RPBE": 0.41}}, {"hop": 2, "from form": 11, "to form": 3, "moves": ["Si goes 2.59 Å along about ⟨100⟩, from Rh's site to Rh's site"], "saddle, eV": {"r²SCAN": 0.65, "PBEsol": 0.51, "RPBE": 0.56}}, {"hop": 3, "from form": 7, "to form": 6, "moves": ["Si goes 2.19 Å along about ⟨001⟩, from Rh's site to Rh's site"], "saddle, eV": {"r²SCAN": 0.8, "PBEsol": 0.76, "RPBE": 0.7}}, {"hop": 4, "from form": 10, "to form": 3, "moves": ["Rh goes 2.19 Å along about ⟨001⟩, from Rh's site to Rh's site"], "saddle, eV": {"r²SCAN": 0.93, "PBEsol": 0.88, "RPBE": 0.79}}, {"hop": 5, "from form": 2, "to form": 4, "moves": ["Rh goes 2.4 Å, from Rh's site to Rh's site"], "saddle, eV": {"r²SCAN": 1.01, "PBEsol": 1.04, "RPBE": 0.9}, "r²SCAN Vineyard prefactor from form 1, THz": 270.0}, {"hop": 6, "from form": 12, "to form": 10, "moves": ["Rh goes 2.48 Å, from Rh's site to Rh's site"], "saddle, eV": {"r²SCAN": 1.05, "PBEsol": 0.99, "RPBE": 0.92}}, {"hop": 7, "from form": 8, "to form": 2, "moves": ["Si goes 2.79 Å, from Rh's site to Rh's site"], "saddle, eV": {"r²SCAN": 1.08, "PBEsol": 1.02, "RPBE": 0.98}, "r²SCAN Vineyard prefactor from form 1, THz": 12.0}, {"hop": 8, "from form": 9, "to form": 7, "moves": ["Rh goes 2.51 Å, from Rh's site to Rh's site"], "saddle, eV": {"r²SCAN": 1.1, "PBEsol": 1.14, "RPBE": 0.94}, "r²SCAN Vineyard prefactor from form 1, THz": 82.0}, {"hop": 9, "from form": 6, "to form": 11, "moves": ["Rh goes 2.61 Å, from Rh's site to Rh's site"], "saddle, eV": {"r²SCAN": 1.13, "PBEsol": 1.12, "RPBE": 0.95}, "r²SCAN Vineyard prefactor from form 1, THz": 510.0}, {"hop": 10, "from form": 11, "to form": 13, "moves": ["Rh goes 2.51 Å along about ⟨12-1⟩, from Rh's site to Rh's site"], "saddle, eV": {"r²SCAN": 1.29, "PBEsol": 1.23, "RPBE": 1.1}, "r²SCAN Vineyard prefactor from form 1, THz": 100.0}, {"hop": 11, "from form": 2, "to form": 9, "moves": ["Rh goes 2.23 Å, from Rh's site to Rh's site"], "saddle, eV": {"r²SCAN": 1.26, "PBEsol": 1.28, "RPBE": 1.1}, "r²SCAN Vineyard prefactor from form 1, THz": 85.0}, {"hop": 12, "from form": 13, "to form": 12, "moves": ["Rh goes 2.5 Å, from Rh's site to Rh's site"], "saddle, eV": {"r²SCAN": 1.41, "PBEsol": 1.37, "RPBE": 1.24}, "r²SCAN Vineyard prefactor from form 1, THz": 96.0}, {"hop": 13, "from form": 9, "to form": 9, "moves": ["Si goes 2.88 Å, from Rh's site to Rh's site"], "saddle, eV": {"r²SCAN": 1.4, "PBEsol": 1.33, "RPBE": 1.22}, "r²SCAN Vineyard prefactor from form 1, THz": 79.0}], "directions": {"along a": {"the hops in one period of r²SCAN's route, each in some orientation and sense": [13, 8, 3, 9, 2, 1, 7, 11, 13, 8, 3, 9, 2, 1, 7, 11], "limiting hop": {"r²SCAN": 13, "PBEsol": 13, "RPBE": 13}, "migration barrier, eV": {"r²SCAN": 1.4, "PBEsol": 1.33, "RPBE": 1.22, "spread": "0.17 eV, or 13% of their mean size"}, "form 1 isn't on this route, whose barrier from its own lowest form is, in eV": {"r²SCAN": 1.32, "PBEsol": 1.33, "RPBE": 1.18}, "activation energy, with its formation, eV": {"r²SCAN": 5.21, "PBEsol": 5.26, "RPBE": 4.81, "spread": "0.44 eV, or 9% of their mean size"}, "r²SCAN migration volume": 0.9, "rates": {"r²SCAN unstable mode, i THz": 2.9, "r²SCAN Vineyard prefactor from form 1, in the fixed cell, THz": 79.0, "prefactor with thermal expansion, as used, THz": 130.0, "log10 of the passages over one such saddle each way, per second, over the number of defects in the lowest form": {"100 °C": {"r²SCAN": -4.8, "PBEsol": -3.9, "RPBE": -2.4, "spread": 2.4}, "300 °C": {"r²SCAN": 1.8, "PBEsol": 2.4, "RPBE": 3.3, "spread": 1.5}, "400 °C": {"r²SCAN": 3.6, "PBEsol": 4.1, "RPBE": 4.9, "spread": 1.3}}}, "log10 of the defect's own diffusion coefficient at 300 °C, in cm²/s": {"r²SCAN": -13.6, "PBEsol": -13.4, "RPBE": -12.2}, "limiting saddle, in r²SCAN": {"moving atoms": [{"element": "Si", "off the straight line": 0.23, "neighbours": {"Rh": "2 at 2.33, 1 at 2.40, 1 at 2.74", "Si": "1 at 2.37, 1 at 2.44"}, "Bader charge": 0.77, "Bader volume": 12.3}], "structure": {"elements, in order": "Si33Rh62", "positions": [[-0.7237, -10.9273, 2.6789], [-4.5773, -8.7777, 4.5469], [-3.9646, -10.8162, 0.7803], [-6.9589, -0.9402, -0.7499], [-1.262, -6.8877, 2.9115], [-4.2004, -4.918, 4.4469], [-3.9522, -6.8962, 0.8152], [-7.0081, -12.7817, -0.759], [-6.6681, -10.7857, -4.4364], [-9.7151, -8.8261, -2.9059], [-3.9294, -2.9697, 0.7646], [-6.9749, -8.7941, -0.7766], [-6.7713, -6.8451, -4.4584], [-9.6855, -4.8376, -2.8904], [-3.9269, -14.6671, 0.7698], [-6.953, -4.8703, -0.8477], [-6.7529, -10.7986, 2.868], [1.3627, -8.7589, 4.5029], [-9.3406, -10.789, 0.7624], [-1.5957, -0.985, -0.7465], [-6.6643, -6.8551, 2.8606], [1.1805, -4.9229, 4.4551], [-9.4235, -6.8482, 0.7658], [-1.4804, -12.7356, -0.8076], [-12.1563, -10.8036, -4.5216], [-4.2245, -8.8185, -2.873], [-9.5195, -2.9396, 0.839], [-1.4751, -8.8466, -0.8023], [-12.0537, -6.8646, -4.4426], [-4.1666, -4.9682, -2.868], [-9.4098, -14.7448, 0.7768], [-1.5597, -4.9388, -0.7449], [-2.5052, -9.8474, 3.8125], [-5.2799, -8.9213, 2.2466], [-5.9067, -2.4313, -2.3987], [-2.5709, -9.032, 1.6265], [-8.4377, -2.9042, -1.4504], [-0.809, -10.7885, 0.4147], [-10.1309, -0.9952, -0.4702], [-5.3151, -4.921, 2.2568], [-0.1834, -6.9936, 5.0719], [-2.6156, -4.9711, 1.4753], [-2.8454, -6.9357, 5.9328], [-3.5933, -7.0033, 3.2229], [-1.8531, -4.9473, 4.2196], [-0.8986, -6.9376, 0.5421], [-10.0035, -12.7647, -0.5065], [-10.7723, -8.8437, -5.1138], [-5.6084, -10.7675, -2.245], [-8.0709, -8.7913, -5.8786], [-8.3097, -10.791, -1.464], [-9.0251, -10.803, -4.2192], [-7.3609, -8.8019, -3.1465], [-0.9618, -2.9532, 0.538], [-9.9985, -8.8142, -0.512], [-5.268, -12.6181, 2.2715], [-5.6129, -6.8268, -2.3062], [-2.6048, -12.7021, 1.4089], [-8.3264, -6.7854, -1.4705], [-9.0982, -6.7937, -4.1925], [-7.3514, -4.6606, -3.2496], [-0.8939, -14.7071, 0.4946], [-10.1192, -4.8885, -0.51], [0.1217, -8.7576, 2.3437], [-11.0766, -2.9871, -2.2801], [-8.0357, -8.8414, 1.4622], [-2.897, -2.9483, -1.4696], [1.7871, -10.8308, 3.2391], [-7.2531, -8.8069, 4.182], [-6.3377, -10.7837, 0.4907], [-4.5443, -0.9662, -0.4685], [0.1238, -4.9082, 2.2391], [-5.62, -6.758, 5.1322], [-8.0586, -4.8648, 1.3885], [2.5768, -6.857, 5.8941], [1.904, -6.8277, 3.1374], [-7.3588, -4.8779, 4.181], [-6.3297, -6.8472, 0.4953], [-4.6283, -12.7553, -0.5511], [-5.3351, -8.8088, -5.0916], [-11.033, -10.8104, -2.2819], [-13.5117, -8.8664, -5.9391], [-2.8779, -10.7872, -1.4462], [-3.6133, -10.7873, -4.184], [-12.7601, -8.8575, -3.17], [-6.3008, -2.945, 0.4578], [-4.5793, -8.8241, -0.4842], [0.193, -12.9506, 2.2498], [-11.0561, -6.883, -2.2122], [-8.0292, -12.7298, 1.4754], [-2.8672, -6.8925, -1.4331], [-3.497, -6.9231, -4.2044], [-12.7566, -4.9345, -3.1575], [-6.3092, -14.7029, 0.5498], [-4.5974, -4.9226, -0.5404]]}}}, "along b": {"the hops in one period of r²SCAN's route, each in some orientation and sense": [7, 5, 5, 7, 1, 1], "limiting hop": {"r²SCAN": 7, "PBEsol": 5, "RPBE": 7}, "migration barrier, eV": {"r²SCAN": 1.08, "PBEsol": 1.04, "RPBE": 0.98, "spread": "0.10 eV, or 9% of their mean size"}, "form 1 isn't on this route, whose barrier from its own lowest form is, in eV": {"r²SCAN": 1.0, "PBEsol": 1.04, "RPBE": 0.94}, "activation energy, with its formation, eV": {"r²SCAN": 4.9, "PBEsol": 4.97, "RPBE": 4.57, "spread": "0.39 eV, or 8% of their mean size"}, "r²SCAN migration volume": 0.6, "rates": {"r²SCAN unstable mode, i THz": 2.3, "r²SCAN Vineyard prefactor from form 1, in the fixed cell, THz": 12.0, "prefactor with thermal expansion, as used, THz": 16.0, "prefactor in a method with another limiting hop or lowest form, from r²SCAN's vibrations of those, with thermal expansion, as used, THz": {"PBEsol": 220.0}, "log10 of the passages over one such saddle each way, per second, over the number of defects in the lowest form": {"100 °C": {"r²SCAN": -1.4, "PBEsol": 0.3, "RPBE": -0.1, "spread": 1.7}, "300 °C": {"r²SCAN": 3.7, "PBEsol": 5.2, "RPBE": 4.6, "spread": 1.5}, "400 °C": {"r²SCAN": 5.1, "PBEsol": 6.6, "RPBE": 5.8, "spread": 1.5}}}, "log10 of the defect's own diffusion coefficient at 300 °C, in cm²/s": {"r²SCAN": -12.1, "PBEsol": -11.9, "RPBE": -11.4}, "limiting saddle, in r²SCAN": {"moving atoms": [{"element": "Si", "off the straight line": 0.33, "neighbours": {"Rh": "2 at 2.33, 1 at 2.45, 1 at 2.68", "Si": "2 at 2.38"}, "Bader charge": 0.77, "Bader volume": 12.4}], "structure": {"elements, in order": "Si33Rh62", "positions": [[-1.2328, -10.8161, 2.9009], [-4.1992, -8.8612, 4.5336], [-3.9464, -10.8007, 0.7891], [-6.977, -1.0063, -0.7765], [-1.2448, -6.8798, 2.9054], [-4.2495, -4.9675, 4.4017], [-3.4344, -6.8087, 0.6259], [-6.9799, -12.7107, -0.7674], [-6.7186, -10.7714, -4.443], [-9.7324, -8.8319, -2.8937], [-3.9508, -2.9406, 0.7593], [-6.921, -8.7914, -0.8449], [-6.6856, -6.8687, -4.453], [-9.6951, -4.8941, -2.9062], [-3.9857, -14.704, 0.8001], [-6.8759, -4.9739, -0.773], [-6.6765, -10.7548, 2.9017], [1.1629, -8.8421, 4.4573], [-9.3863, -10.7954, 0.7771], [-1.5195, -0.9777, -0.7771], [-6.8729, -6.7732, 3.1282], [1.1693, -4.8623, 4.4762], [-9.4859, -6.8363, 0.8216], [-1.501, -12.7546, -0.7542], [-12.1076, -10.8302, -4.4767], [-4.2123, -8.8248, -2.9136], [-9.4022, -2.9796, 0.7876], [-1.4164, -8.8492, -0.8326], [-12.124, -6.8599, -4.4646], [-4.2316, -4.9042, -2.9216], [-9.3776, -14.7126, 0.7433], [-1.5172, -4.874, -0.8026], [-5.4579, -7.7171, 1.463], [-5.59, -2.9774, -2.2374], [-2.5308, -8.9197, 1.4043], [-8.3253, -2.9549, -1.4297], [-3.6127, -10.7668, 3.1677], [-1.8307, -8.8454, 4.1869], [-0.8214, -10.8198, 0.5137], [-10.0601, -0.995, -0.4863], [-5.4051, -5.1315, 2.1749], [-0.1709, -6.8525, 5.1514], [-2.5818, -4.8354, 1.4825], [-2.8894, -6.8903, 5.872], [-3.7292, -7.0453, 3.0684], [-1.8755, -4.9126, 4.1964], [-0.9277, -6.8571, 0.4744], [-10.0302, -12.7622, -0.543], [-10.7792, -8.8219, -5.1491], [-5.5973, -10.7207, -2.2245], [-8.0641, -8.8265, -5.9246], [-8.3128, -10.7771, -1.434], [-9.1264, -10.8228, -4.206], [-7.3748, -8.8188, -3.1771], [-0.8603, -2.9266, 0.529], [-9.9882, -8.8257, -0.4416], [-5.3154, -12.7346, 2.2304], [-5.6181, -6.8965, -2.2238], [-2.5836, -12.7509, 1.4507], [-8.2433, -6.8517, -1.3019], [-9.0678, -6.862, -4.1889], [-7.324, -4.9316, -3.1424], [-0.8446, -14.7168, 0.5366], [-10.0921, -4.8959, -0.5411], [0.1507, -8.8221, 2.2153], [-11.0711, -2.9048, -2.2689], [-2.8595, -2.946, -1.4372], [1.88, -10.7693, 3.1321], [-7.3809, -8.8342, 4.2039], [-6.3046, -10.7095, 0.5641], [-4.6164, -0.9874, -0.5241], [0.1207, -4.8974, 2.2284], [-5.6096, -6.8813, 5.1393], [-8.0559, -4.9783, 1.3751], [2.5822, -6.8532, 5.9657], [1.7515, -6.8467, 3.2159], [-7.361, -4.8315, 4.2502], [-7.6728, -8.4417, 1.4537], [-4.617, -12.7226, -0.5118], [-5.3314, -8.8357, -5.1039], [-11.0427, -10.7838, -2.2201], [-13.5044, -8.8585, -5.9359], [-2.8715, -10.7241, -1.4035], [-3.5939, -10.7905, -4.2033], [-12.7502, -8.8529, -3.2083], [-6.3023, -3.0062, 0.5283], [-4.5727, -8.7375, -0.4237], [0.1471, -12.7443, 2.241], [-11.0466, -6.8811, -2.2459], [-8.0403, -12.7196, 1.4318], [-2.8549, -6.8959, -1.5925], [-3.5845, -6.868, -4.2436], [-12.7748, -4.8885, -3.188], [-6.3559, -14.7039, 0.5068], [-4.5348, -4.9673, -0.5097]]}}}, "along c": {"the hops in one period of r²SCAN's route, each in some orientation and sense": [11, 8, 3, 9, 2, 1, 7, 11, 8, 3, 9, 2, 1, 7], "limiting hop": {"r²SCAN": 11, "PBEsol": 11, "RPBE": 11}, "migration barrier, eV": {"r²SCAN": 1.26, "PBEsol": 1.28, "RPBE": 1.1, "spread": "0.18 eV, or 15% of their mean size"}, "form 1 isn't on this route, whose barrier from its own lowest form is, in eV": {"r²SCAN": 1.18, "PBEsol": 1.27, "RPBE": 1.05}, "activation energy, with its formation, eV": {"r²SCAN": 5.07, "PBEsol": 5.2, "RPBE": 4.69, "spread": "0.51 eV, or 10% of their mean size"}, "r²SCAN migration volume": 1.2, "rates": {"r²SCAN unstable mode, i THz": 2.9, "r²SCAN Vineyard prefactor from form 1, in the fixed cell, THz": 85.0, "prefactor with thermal expansion, as used, THz": 160.0, "log10 of the passages over one such saddle each way, per second, over the number of defects in the lowest form": {"100 °C": {"r²SCAN": -2.8, "PBEsol": -3.0, "RPBE": -0.6, "spread": 2.4}, "300 °C": {"r²SCAN": 3.1, "PBEsol": 3.0, "RPBE": 4.5, "spread": 1.5}, "400 °C": {"r²SCAN": 4.8, "PBEsol": 4.6, "RPBE": 6.0, "spread": 1.4}}}, "log10 of the defect's own diffusion coefficient at 300 °C, in cm²/s": {"r²SCAN": -12.2, "PBEsol": -12.6, "RPBE": -11.2}, "limiting saddle, in r²SCAN": {"moving atoms": [{"element": "Rh", "off the straight line": 0.06, "neighbours": {"Si": "2 at 2.30, 1 at 2.39, 1 at 2.51", "Rh": "1 at 2.69, 1 at 2.72, 1 at 2.75"}, "Bader charge": -0.83, "Bader volume": 18.1}], "structure": {"elements, in order": "Si33Rh62", "positions": [[-0.8104, -10.864, 2.925], [-4.1168, -8.7352, 4.5495], [-3.9766, -10.8076, 0.6523], [-6.9398, -0.9408, -0.813], [-1.3038, -6.8444, 2.9126], [-4.29, -4.8607, 4.4622], [-3.9098, -6.8665, 0.7534], [-6.9942, -12.7721, -0.7909], [-6.6925, -10.7864, -4.4809], [-9.6811, -8.8282, -2.8591], [-3.9735, -2.9292, 0.7855], [-6.9745, -8.812, -0.7623], [-6.7017, -6.8729, -4.4549], [-9.7346, -5.121, -2.7684], [-3.9364, -14.6831, 0.7814], [-6.9603, -4.8987, -0.7814], [-6.8042, -10.7995, 2.8114], [1.35, -8.7981, 4.5112], [-9.4236, -10.7652, 0.7997], [-1.5421, -0.9838, -0.7794], [-6.6021, -6.8471, 2.9115], [1.238, -4.9115, 4.4523], [-9.4886, -6.8402, 0.8288], [-1.4843, -12.6992, -0.7581], [-12.1462, -10.7656, -4.462], [-4.2719, -8.8313, -2.9004], [-9.3758, -2.9314, 0.7167], [-1.5038, -8.8393, -0.8152], [-12.1351, -6.8572, -4.4694], [-4.2194, -4.9294, -2.8792], [-9.4194, -14.7308, 0.7371], [-1.5281, -4.924, -0.7514], [-3.5343, -11.0774, 3.2303], [-4.9688, -9.2462, 2.3007], [-5.6013, -2.8757, -2.2134], [-8.2791, -2.773, -1.5765], [-2.3145, -9.1343, 3.0296], [-0.9041, -10.6934, 0.5658], [-10.1005, -0.9922, -0.5261], [-5.3481, -4.8269, 2.2112], [-0.1684, -6.9546, 5.0223], [-2.5996, -4.8888, 1.4535], [-2.848, -6.9478, 5.8755], [-3.7067, -6.8029, 3.117], [-1.911, -4.9032, 4.2131], [-0.9714, -6.943, 0.5553], [-10.0391, -12.738, -0.5005], [-10.789, -8.8177, -5.1152], [-5.5947, -10.7986, -2.271], [-8.0553, -8.8309, -5.9221], [-8.3435, -10.772, -1.4365], [-9.0605, -10.7665, -4.1894], [-7.3208, -8.8204, -3.1456], [-0.8635, -2.9438, 0.5153], [-10.0262, -8.805, -0.4494], [-5.2723, -12.6586, 2.3179], [-5.5987, -6.8463, -2.2515], [-2.6523, -12.6434, 1.4557], [-8.3286, -6.8353, -1.3899], [-9.0593, -6.8724, -4.2021], [-7.3749, -4.8442, -3.1814], [-0.8965, -14.6912, 0.5097], [-10.0875, -4.8676, -0.4976], [0.2531, -8.7144, 2.3377], [-10.8441, -2.9833, -2.5419], [-7.9589, -8.8459, 1.4789], [-2.8549, -2.9345, -1.4234], [1.8162, -10.8103, 3.2052], [-7.2431, -8.8208, 4.1669], [-6.3474, -10.8146, 0.4541], [-4.5861, -0.9576, -0.5039], [0.1256, -4.9413, 2.2557], [-5.5942, -6.8375, 5.1407], [-8.0475, -4.9043, 1.4159], [2.5991, -6.8565, 5.9069], [1.9696, -6.8177, 3.171], [-7.2933, -4.8707, 4.2102], [-6.2743, -6.8721, 0.5632], [-4.614, -12.7792, -0.5605], [-5.3352, -8.8172, -5.1329], [-11.0712, -10.7477, -2.2042], [-13.5247, -8.8145, -5.9491], [-2.8742, -10.7722, -1.4476], [-3.6079, -10.7915, -4.2373], [-12.8227, -8.8375, -3.1913], [-6.3568, -2.9205, 0.4887], [-4.6021, -8.8151, -0.4763], [0.1574, -12.8368, 2.2252], [-11.1101, -6.9488, -2.2076], [-8.0368, -12.7439, 1.4569], [-2.8905, -6.8924, -1.4363], [-3.5838, -6.8891, -4.2181], [-12.7869, -4.9269, -3.141], [-6.3201, -14.6916, 0.5186], [-4.5962, -4.8953, -0.519]]}}}}, "for reference, copper's vacancy, calculated alike": {"migration barrier, eV": {"r²SCAN": 0.81, "PBEsol": 0.82, "RPBE": 0.69}, "activation energy, with its formation, eV": {"r²SCAN": 1.96, "PBEsol": 2.07, "RPBE": 1.68}}, "run_times": ["r²SCAN relaxation of the crystal, and its stresses in each functional, in our DFT code (12 atoms): 176 s on 16 vCPUs (AMD EPYC).", "r²SCAN relaxation in our DFT code (96 atoms): 24 s on 16 vCPUs (AMD EPYC).", "r²SCAN single point, with a search for lower electronic states, in our DFT code (96 atoms): 372 s on 16 vCPUs (AMD EPYC).", "PBEsol single point, with a search for lower electronic states, in our DFT code (96 atoms): 232 s on 16 vCPUs (AMD EPYC).", "RPBE single point, with a search for lower electronic states, in our DFT code (96 atoms): 174 s on 16 vCPUs (AMD EPYC).", "r²SCAN vibrations in our DFT code, 7 runs (95 to 96 atoms): 31 to 1,013 s each on one H200.", "search for forms and paths on a learned potential (95 atoms): 3,041 s on 16 vCPUs (Intel Xeon).", "r²SCAN single points on proposed structures in our DFT code, 7 runs (95 atoms): 365 to 480 s each on 16 vCPUs (AMD EPYC).", "r²SCAN single points on proposed structures in our DFT code, 2 runs (95 atoms): 21 to 23 s each on one H200.", "r²SCAN relaxation in our DFT code, 13 runs (95 atoms): 9 to 17 s each on one H200.", "r²SCAN climbing-image elastic band in our DFT code, 13 runs (95 atoms): 31 to 46 s each on one H200.", "r²SCAN single point, with a search for lower electronic states, in our DFT code, 26 runs (95 atoms): 18 to 33 s each on one H200.", "PBEsol single point, with a search for lower electronic states, in our DFT code, 26 runs (95 atoms): 12 to 28 s each on one H200.", "RPBE single point, with a search for lower electronic states, in our DFT code, 26 runs (95 atoms): 13 to 28 s each on one H200."]}